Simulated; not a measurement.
{"series": "Diffusion of Cu as an interstitial, at charge +1, along grain boundaries of Si (diamond)", "what_changes": "the boundary", "about": "These values are gathered from the members' own records, and the series may have further members that aren't given here. A pair of members is compared in the methods that have both. The methods disagree on it if two put it in opposite orders, each by more than any stated margin, and it's otherwise too close to tell if one is within that margin. Signs are counted likewise. A percentage is null where the mean size is within the margin. Agreement between methods doesn't show that they're right.", "quantities": [{"quantity": "migration barrier in the easiest direction, in eV", "methods_and_checks": ["r²SCAN forms and saddles in the DFT code, from a learned potential's search, with the other methods as single points on those structures, scaled to their own lattices. They're at 0 K, with one defect in a small periodic cell. Each migration barrier counts from the lowest state in its own cell, so a boundary that binds the mover can have a higher one than the crystal and still carry more. A migration barrier leaves out the cost of forming the defect. A charged cell has no correction for its images. DD-PBE0 is a dielectric-dependent hybrid, whose share of exact exchange, 0.085, is one over r²SCAN's electronic permittivity of the host. Too few measurements could be compared to pass or fail our migration barriers in semiconductors. The mean error of r²SCAN was 1.39 eV for 5 activation energies of guests in polycrystalline Si, two of them of one guest (51% of their size, with 4 of ours too low). A dopant's measured one includes the cost of forming the defect that carries it, which a migration barrier doesn't. Counted instead from the dopant on its site, as we did only afterwards, As's two values are 30 and 33% too low."], "members": [{"member": "Σ3 (111)[1-10] symmetric tilt boundary", "r²SCAN": 0.07, "HSE06": 0.14, "DD-PBE0": 0.11, "PBEsol": 0.12}, {"member": "Σ9 (221)[1-10] symmetric tilt boundary", "r²SCAN": 0.23, "HSE06": 0.19, "DD-PBE0": 0.2, "PBEsol": 0.18}, {"member": "Σ5 (310)[001] symmetric tilt boundary", "r²SCAN": 0.29, "HSE06": 0.25, "DD-PBE0": 0.27, "PBEsol": 0.31}, {"member": "Σ5 (210)[001] symmetric tilt boundary", "r²SCAN": 0.38, "HSE06": 0.38, "DD-PBE0": 0.37, "PBEsol": 0.36}, {"member": "Σ3 (112)[1-10] symmetric tilt boundary", "r²SCAN": 0.72, "HSE06": 0.65, "DD-PBE0": 0.7, "PBEsol": 0.65}], "agreement": {"margin": 0.05, "all methods": {"on_each_member's_sign": {"agree": 5, "disagree": 0}, "on_each_pair's_order": {"agree": 8, "disagree": 0, "too_close_to_tell": 2}}, "HSE06 against r²SCAN": {"on_each_member's_sign": {"agree": 5, "disagree": 0}, "on_each_pair's_order": {"agree": 9, "disagree": 0, "too_close_to_tell": 1}, "mean_difference": -0.016, "mean_absolute_difference_as_percent_of_the_mean_size": 13.0, "mean_absolute_difference_in_changes_between_members_as_percent_of_their_mean_size": 22.1}, "DD-PBE0 against r²SCAN": {"on_each_member's_sign": {"agree": 5, "disagree": 0}, "on_each_pair's_order": {"agree": 10, "disagree": 0}, "mean_difference": -0.008, "mean_absolute_difference_as_percent_of_the_mean_size": 7.1, "mean_absolute_difference_in_changes_between_members_as_percent_of_their_mean_size": 10.3}, "PBEsol against r²SCAN": {"on_each_member's_sign": {"agree": 5, "disagree": 0}, "on_each_pair's_order": {"agree": 9, "disagree": 0, "too_close_to_tell": 1}, "mean_difference": -0.014, "mean_absolute_difference_as_percent_of_the_mean_size": 12.4, "mean_absolute_difference_in_changes_between_members_as_percent_of_their_mean_size": 21.4}}}, {"quantity": "migration barrier in the easiest direction less the perfect crystal's, in eV", "methods_and_checks": ["r²SCAN forms and saddles in the DFT code, from a learned potential's search, with the other methods as single points on those structures, scaled to their own lattices. They're at 0 K, with one defect in a small periodic cell. Each migration barrier counts from the lowest state in its own cell, so a boundary that binds the mover can have a higher one than the crystal and still carry more. A migration barrier leaves out the cost of forming the defect. A charged cell has no correction for its images. DD-PBE0 is a dielectric-dependent hybrid, whose share of exact exchange, 0.085, is one over r²SCAN's electronic permittivity of the host. Too few measurements could be compared to pass or fail our migration barriers in semiconductors. The mean error of r²SCAN was 1.39 eV for 5 activation energies of guests in polycrystalline Si, two of them of one guest (51% of their size, with 4 of ours too low). A dopant's measured one includes the cost of forming the defect that carries it, which a migration barrier doesn't. Counted instead from the dopant on its site, as we did only afterwards, As's two values are 30 and 33% too low."], "members": [{"member": "Σ3 (111)[1-10] symmetric tilt boundary", "r²SCAN": 0.0, "HSE06": -0.01, "DD-PBE0": -0.01, "PBEsol": -0.01}, {"member": "Σ9 (221)[1-10] symmetric tilt boundary", "r²SCAN": 0.16, "HSE06": 0.04, "DD-PBE0": 0.08, "PBEsol": 0.05}, {"member": "Σ5 (310)[001] symmetric tilt boundary", "r²SCAN": 0.22, "HSE06": 0.1, "DD-PBE0": 0.15, "PBEsol": 0.18}, {"member": "Σ5 (210)[001] symmetric tilt boundary", "r²SCAN": 0.32, "HSE06": 0.22, "DD-PBE0": 0.24, "PBEsol": 0.22}, {"member": "Σ3 (112)[1-10] symmetric tilt boundary", "r²SCAN": 0.65, "HSE06": 0.5, "DD-PBE0": 0.58, "PBEsol": 0.52}], "agreement": {"margin": 0.05, "all methods": {"on_each_member's_sign": {"agree": 3, "disagree": 0, "too_close_to_tell": 2}, "on_each_pair's_order": {"agree": 8, "disagree": 0, "too_close_to_tell": 2}}, "HSE06 against r²SCAN": {"on_each_member's_sign": {"agree": 3, "disagree": 0, "too_close_to_tell": 2}, "on_each_pair's_order": {"agree": 9, "disagree": 0, "too_close_to_tell": 1}, "mean_difference": -0.1, "mean_absolute_difference_as_percent_of_the_mean_size": 37.0, "mean_absolute_difference_in_changes_between_members_as_percent_of_their_mean_size": 20.5}, "DD-PBE0 against r²SCAN": {"on_each_member's_sign": {"agree": 4, "disagree": 0, "too_close_to_tell": 1}, "on_each_pair's_order": {"agree": 10, "disagree": 0}, "mean_difference": -0.062, "mean_absolute_difference_as_percent_of_the_mean_size": 23.0, "mean_absolute_difference_in_changes_between_members_as_percent_of_their_mean_size": 10.3}, "PBEsol against r²SCAN": {"on_each_member's_sign": {"agree": 3, "disagree": 0, "too_close_to_tell": 2}, "on_each_pair's_order": {"agree": 9, "disagree": 0, "too_close_to_tell": 1}, "mean_difference": -0.078, "mean_absolute_difference_as_percent_of_the_mean_size": 28.9, "mean_absolute_difference_in_changes_between_members_as_percent_of_their_mean_size": 21.2}}}]}